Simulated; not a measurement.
{"film": "amorphous In–Ga oxide (In:Ga = 3:1)", "defect": "an oxygen vacancy", "series": "Oxygen vacancies in amorphous In–Ga oxide (In:Ga = 3:1), from site to site", "method": "Plane-wave PAW DFT in our DFT code, at the one k-point (¼, ¼, ¼) and at the film's own fixed lattice. r²SCAN found the structures, with the middle of a smooth cutoff at 330 eV in the searches and then at 540 eV. HSE06, DD-PBE0 and HISS are single points at those structures, at 510 eV. DD-PBE0 has 1/ε∞ = 0.255 of exact exchange, by the film's calculated ε∞, and HISS is a double range-separated hybrid. An even number of electrons was relaxed without spin, and then tested for a lower magnetic state in r²SCAN, but in the hybrids only at saddles with a narrow gap. \"HSE06, relaxed\" is no single point, but has each structure converged again in HSE06. At each charge DFT relaxed starting structures about the site, and for a full shell that stayed there a learned potential proposed more. The lowest form at the site was taken, which needn't be the lowest in the cell. Where hops were searched, it then settled, step by step, into any lower minimum that it reaches with its electrons kept, either over less than 0.2 eV or, if that minimum is no hop away, by a way no higher than its lowest hop. Values are for the settled form unless they say otherwise. A vacancy lies at that O site of the perfect film which is left over when all O are matched to those by the least movement, so it can move while trapped electrons stay on some of the same metals. An ionised one often settles at another site, and its main level then includes that move. Annealing, which wasn't done, would let an ionised one find lower sites and the glass close up further about it, and so raise its levels. A hop moves an O or H by over 1.5 Å to another site, or changes what an H is bonded to. It keeps any trapped electrons at every minimum and saddle on its way, and in r²SCAN has a barrier back of at least 0.15 eV. Its barrier is r²SCAN's highest saddle over the start, with no zero-point energy or correction for images. Where it has several, those within 0.1 eV of that one were tested too, and some lower ones, as where its prefactor is large. Its rate adds the waiting time over any of them that lengthens the wait by a quarter or more in some method. An untested one may still be the slowest. A rate is along that one way, and counts no time in any minimum but the start. A hop's end may fall further. A single hop may be undone, so these aren't the activation energies of diffusion. Climbing-image nudged elastic bands (NEBs) ran towards the likeliest neighbouring minima. A saddle was sought at each hump, and any that converged was relaxed down both sides, until saddles, or NEBs with no hump, joined the two ends, or a few rounds had run. The lowest hops found are given, with each sort of end in turn. Rates are from harmonic transition-state theory with quantum modes and no thermal expansion, times Skodje and Truhlar's tunnelling factor for a parabolic barrier. A prefactor is one saddle's rate divided by exp(−barrier/kT), so it includes the zero-point energy, which the barrier leaves out. Every method's rate has r²SCAN's prefactor, in which any other mode within 15 cm⁻¹ of zero counts as 15. The modes are the whole cell's, at the lower cutoff. Structures and charges are r²SCAN's. In, Ga and Zn count as bonded to O within 2.65, 2.35 and 2.5 Å, and to H within 2.45, 2.2 and 2.25. A bond to O is broken or made if it passes that by 0.15 Å on both sides. Coordinates are in Å from the O, the vacant site, the H or the middle of two H.", "film's_making": "The film is modelled by 8 cubic, periodic and stoichiometric cells of 180 atoms, with no surface and no hydrogen of their own. A learned potential cooled each from a melt, at 10 K/ps from 1,900 to 700 K, at no pressure. r²SCAN relaxed the cells to zero pressure, though a cube keeps a shear stress of about 1 GPa, and aged them: it put a vacancy (neutral, and +2) or a proton at each O, or a hydride beside each metal atom, relaxed, undid that and relaxed again, and kept any form that was over 0.04 eV lower with no O–O or metal–metal bond. A wider search can still find lower ones. A sputtered or ALD film isn't made so, and its structure may differ.", "known_errors": "At 34 sites r²SCAN's search was repeated with twice the effort and another seed. Of their 50 lowest barriers, 37 stayed within 0.05 eV. The rest moved by a median of 24%, and three several-fold, mostly as the defect began in another form. At the full cutoff and with opposite finite differences, 12 hops' r²SCAN prefactors moved by 0.08 of a decade (root mean square; 20%), but the harmonic approximation itself wasn't tested. Converged again in cells eight times as large, in r²SCAN at the lower cutoff, 61 barriers moved by 0.10 eV (root mean square; 12% of their mean), and most where the defect rearranges the film widely. Nine more had saddles whose filled level lay over r²SCAN's conduction edge or within 0.3 eV of it, and at least four of those ionised. Even with their electrons kept at the defect, the nine fell by 25% on average (17% in HSE06 at those structures), and two by over 75%. At the same structures, 31 r²SCAN barriers differed in VASP by 0.05 eV (root mean square; 6%). Against the RPA at the same structures, 36 barriers of defects with H were on average 12% lower in r²SCAN, and 7 to 8% in HSE06 and DD-PBE0, while HISS's scattered by 12%. For 24 of bare vacancies, the root mean square difference was 5% in HSE06 and DD-PBE0, 10% in r²SCAN and 14% in HISS. ", "lab_check": "We found no measured barrier or rate that is known to be this defect's, so these values are unchecked. Models of films' anneals and transistors' drift that were built on like calculations have missed their tests against measurements.", "cell": {"atoms": "In54 Ga18 O108", "side_Å": 13.35, "film's_density_g/cm³": 6.51}, "site": "cell 3, site 130 (In3), an O that was chosen at random, apart from its cell's others", "charges": [{"charge": "+2", "start": {"vacant_O_site_in_the_perfect_film": {"its_metals_(and_how_many_O_each_has)": "In at 2.12 Å (5 O), In at 2.17 Å (6 O), In at 2.17 Å (5 O)", "Bader_charge_e": -1.28, "electron's_potential_energy_over_the_mean_at_O_eV": -0.04}}, "search": "13 relaxations at neighbouring places, 21 NEBs and 25 saddles", "hops": [{"hop": "the vacancy moves", "saddles_on_the_way": 2, "film's_change": {"furthest_move": "O by 2.59 Å", "move_over_0.5_Å": "5 O and 1 In", "bonds_broken": "9 In–O", "bonds_made": "8 In–O"}, "saddle": {"its_unstable_mode_moves_most": "O", "moving_O's_metals": "In at 2.01 Å (4 O), In at 2.10 Å (5 O)", "atoms_within_3.5_Å_of_the_moving_O_xyz": "O 0.00 0.00 0.00; In 0.24 -0.98 -1.74; In -1.42 1.50 0.37; O -0.93 0.87 2.38; In -0.22 -1.01 2.77; O -1.22 2.35 -1.57; O 2.14 -2.57 -0.26; O -3.02 -0.53 -1.53; In -3.24 -1.15 0.47; In 3.14 1.49 0.22; O -0.70 0.02 -3.42; Ga 0.48 1.97 2.85", "imaginary_wavenumber_cm⁻¹": 92}, "end": {"metals_about_the_emptied_site": "In4"}, "end_over_the_start_eV": {"r²SCAN": -1.05, "HSE06": -1.2, "DD-PBE0": -1.21, "HISS": -1.43, "HSE06, relaxed": -1.19}, "barrier_eV": {"r²SCAN": 0.35, "HSE06": 0.24, "DD-PBE0": 0.23, "HISS": 0.12, "HSE06, relaxed": 0.24}, "barrier's_range_across_methods": {"eV": 0.23, "percent_of_their_mean": 96}, "zero-point_change_eV": 0.05, "rates": {"100 °C": {"prefactor_THz": 0.04, "log10_of_the_rate_per_second": {"r²SCAN": 5.9, "HSE06": 7.4, "DD-PBE0": 7.5, "HISS": 8.9, "HSE06, relaxed": 7.3}, "range_in_decades": 3.1}, "250 °C": {"prefactor_THz": 0.05, "log10_of_the_rate_per_second": {"r²SCAN": 7.3, "HSE06": 8.4, "DD-PBE0": 8.5, "HISS": 9.5, "HSE06, relaxed": 8.4}, "range_in_decades": 2.2}, "400 °C": {"prefactor_THz": 0.055, "log10_of_the_rate_per_second": {"r²SCAN": 8.1, "HSE06": 9.0, "DD-PBE0": 9.0, "HISS": 9.8, "HSE06, relaxed": 8.9}, "range_in_decades": 1.7}}}, {"hop": "the vacancy moves", "saddles_on_the_way": 1, "film's_change": {"furthest_move": "O by 1.72 Å", "move_over_0.5_Å": "2 O and 1 Ga", "bonds_broken": "2 In–O and 1 Ga–O", "bonds_made": "5 In–O"}, "saddle": {"its_unstable_mode_moves_most": "O", "moving_O's_metals": "In at 2.12 Å (5 O), In at 2.17 Å (5 O), In at 2.32 Å (6 O)", "atoms_within_3.5_Å_of_the_moving_O_xyz": "O 0.00 0.00 0.00; In 2.12 0.03 -0.08; In -0.25 1.34 -1.69; In -2.31 -0.17 0.17; Ga -0.68 0.28 2.72; O 1.68 2.00 -1.11; O -2.23 0.71 -1.80; O -1.88 -2.33 -0.03; O -2.28 1.72 1.16; O -1.99 -0.82 2.22; O 2.60 -1.39 1.43; In -0.79 -2.72 -1.83; O -0.68 3.28 -0.90", "imaginary_wavenumber_cm⁻¹": 101}, "end": {"metals_about_the_emptied_site": "In3Ga"}, "end_over_the_start_eV": {"r²SCAN": 0.22, "HSE06": 0.2, "DD-PBE0": 0.19, "HISS": 0.14}, "barrier_eV": {"r²SCAN": 0.6, "HSE06": 0.61, "DD-PBE0": 0.61, "HISS": 0.62, "HSE06, relaxed": 0.59}, "barrier's_range_across_methods": {"eV": 0.03, "percent_of_their_mean": 5}, "zero-point_change_eV": 0.0, "rates": {"100 °C": {"prefactor_THz": 3.2, "log10_of_the_rate_per_second": {"r²SCAN": 4.4, "HSE06": 4.2, "DD-PBE0": 4.2, "HISS": 4.1, "HSE06, relaxed": 4.5}, "range_in_decades": 0.4}, "250 °C": {"prefactor_THz": 3.4, "log10_of_the_rate_per_second": {"r²SCAN": 6.7, "HSE06": 6.6, "DD-PBE0": 6.6, "HISS": 6.6, "HSE06, relaxed": 6.9}, "range_in_decades": 0.3}, "400 °C": {"prefactor_THz": 3.5, "log10_of_the_rate_per_second": {"r²SCAN": 8.0, "HSE06": 7.9, "DD-PBE0": 7.9, "HISS": 7.9, "HSE06, relaxed": 8.1}, "range_in_decades": 0.2}}, "notes": ["At the end, relaxing in HSE06 led to another structure, with a move of 1.9 Å, so that has no value."]}, {"hop": "the vacancy moves", "saddles_on_the_way": 2, "film's_change": {"furthest_move": "O by 2.62 Å", "move_over_0.5_Å": "6 O and 1 In", "bonds_broken": "7 In–O", "bonds_made": "8 In–O"}, "saddle": {"its_unstable_mode_moves_most": "O", "moving_O's_metals": "In at 2.10 Å (6 O), In at 2.12 Å (5 O), In at 2.16 Å (5 O)", "atoms_within_3.5_Å_of_the_moving_O_xyz": "O 0.00 0.00 0.00; In 0.88 1.12 -1.54; In -2.04 0.57 -0.04; In 0.89 -1.20 1.56; O -1.02 2.17 -1.36; In -1.00 -2.29 -1.19; O -0.11 -2.77 0.70; O 1.36 0.80 2.54; O -2.56 -0.80 1.48; O 2.58 -1.63 0.33; O -0.29 -0.53 -3.05; O -2.70 -0.91 -1.35; O 2.08 2.50 -0.47; In 1.55 2.53 1.48", "imaginary_wavenumber_cm⁻¹": 77}, "end": {"metals_about_the_emptied_site": "In4"}, "end_over_the_start_eV": {"r²SCAN": 0.4, "HSE06": 0.33, "DD-PBE0": 0.33, "HISS": 0.28, "HSE06, relaxed": 0.31}, "barrier_eV": {"r²SCAN": 0.6, "HSE06": 0.48, "DD-PBE0": 0.48, "HISS": 0.36, "HSE06, relaxed": 0.46}, "barrier's_range_across_methods": {"eV": 0.25, "percent_of_their_mean": 52}, "zero-point_change_eV": 0.05, "rates": {"100 °C": {"prefactor_THz": 0.34, "log10_of_the_rate_per_second": {"r²SCAN": 3.4, "HSE06": 5.1, "DD-PBE0": 5.1, "HISS": 6.7, "HSE06, relaxed": 5.3}, "range_in_decades": 3.3}, "250 °C": {"prefactor_THz": 0.44, "log10_of_the_rate_per_second": {"r²SCAN": 5.8, "HSE06": 7.1, "DD-PBE0": 7.1, "HISS": 8.2, "HSE06, relaxed": 7.2}, "range_in_decades": 2.4}, "400 °C": {"prefactor_THz": 0.5, "log10_of_the_rate_per_second": {"r²SCAN": 7.2, "HSE06": 8.1, "DD-PBE0": 8.1, "HISS": 9.0, "HSE06, relaxed": 8.2}, "range_in_decades": 1.8}}}]}, {"charge": "0", "start": {"vacant_O_site_in_the_perfect_film": {"its_metals_(and_how_many_O_each_has)": "In at 2.12 Å (5 O), In at 2.17 Å (6 O), In at 2.17 Å (5 O)", "Bader_charge_e": -1.28, "electron's_potential_energy_over_the_mean_at_O_eV": -0.04}, "trapped_electrons": {"of_the_highest_filled_level": "In with 4 O has 20% (and gains 0.65 e), In with 5 O has 9% (and gains 0.28 e), In with 4 O has 7% (and gains 0.22 e)", "closest_of_those_metals": "In–In at 3.00 Å, against 3.21 in the perfect film"}}, "search": "14 relaxations at neighbouring places, 14 NEBs and 15 saddles", "ionising": "It can give electrons to the conduction band. In r²SCAN the lowest such way found has its top 0.32 eV over the start. That is only an upper bound, and has no rate, since the band lies well over its true edge at this k-point.", "hops": "None with a converged saddle and its electrons trapped all the way was found within about 3.5 eV, which doesn't show that there is none."}], "note_on_the_runs": "A run of rough relaxations has up to four, with the time of all and the steps of the longest.", "run_times": ["rough r²SCAN relaxations of a search, in our DFT code, 8 runs (179 atoms): 87 to 578 s each on 8 vCPUs (AMD EPYC, Intel Xeon).", "rough r²SCAN bands, with their saddles and descents, in our DFT code, 35 runs (179 atoms): 118 to 1,213 s each on 8 vCPUs (AMD EPYC, Intel Xeon).", "r²SCAN saddle search and single point, in our DFT code, 4 runs (179 atoms): 254 to 398 s each on 8 vCPUs (AMD EPYC, Intel Xeon).", "single points in HSE06, DD-PBE0, HISS, with the search for lower states, in our DFT code, 2 runs (179 atoms): 40 to 42 s each on one H100.", "HSE06 saddle search and single point, in our DFT code (179 atoms): 36 s on one H100.", "r²SCAN relaxation and single point, in our DFT code, 3 runs (179 atoms): 182 to 207 s each on 8 vCPUs (AMD EPYC).", "single points in HSE06, DD-PBE0, HISS, with the search for lower states, in our DFT code, 4 runs (179 atoms): 943 to 2,506 s each on 16 vCPUs (AMD EPYC, Intel Xeon).", "HSE06 relaxation and single point, in our DFT code, 3 runs (179 atoms): 574 to 1,259 s each on 16 vCPUs (AMD EPYC, Intel Xeon).", "the whole cell's rough r²SCAN force constants, by finite differences, in our DFT code, 4 runs (179 atoms): 15,367 to 15,986 s each on 4 vCPUs (AMD EPYC).", "HSE06 saddle search and single point, in our DFT code, 2 runs (179 atoms): 707 to 1,425 s each on 16 vCPUs (AMD EPYC).", "the whole cell's rough r²SCAN force constants, by finite differences, in our DFT code (179 atoms): 209 s on one H100.", "single points in r²SCAN, HSE06, DD-PBE0, HISS, with the search for lower states, in our DFT code, 2 runs (179 atoms): 44 to 83 s each on one H100."]}